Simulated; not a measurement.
{"formula": "RbBa(NH2)3", "space_group": "C2/c", "property": "band gap", "method": {"name": "HSE06, without phonons or spin–orbit coupling, but for the values that name the coupling", "program": "dft", "known_error": "In our tests on 150 semiconductors to which it gave 1 to 4 eV, HSE06 missed the measured gap by 0.3 eV on average, and was up to about 1 eV too narrow in ionic ones."}, "notes": ["Coordinates of k are in the reciprocal axes of the conventional cell."], "structure": {"cell": {"a": 6.7, "b": 12.8, "c": 7.596, "beta": 112.42}, "sites": [["Rb", "4e", 0, 0.2864, 0.25], ["Ba", "4a", 0, 0, 0], ["N", "4e", 0, 0.8393, 0.25], ["N", "8f", 0.2157, 0.4064, 0.6408], ["H", "8f", 0.0828, 0.2113, 0.8574], ["H", "8f", 0.1088, 0.4673, 0.6136], ["H", "8f", 0.1327, 0.349, 0.6776]], "relaxed_in": "r²SCAN", "starting_structure": "a guess, made by putting other elements into another crystal's structure, and relaxing or resizing it with learned potentials"}, "values": {"band_gap_eV": 3.47, "gap_type": "indirect", "valence_top_at": "zone-boundary point k = (0, 1, 0)", "conduction_bottom_at": "Γ", "least_direct_gap_eV": 3.54, "least_direct_gap_at": "Γ", "band_gap_with_spin_orbit_eV": 3.47}, "ground_state": {"method": "r²SCAN", "program": "dft", "energy_above_hull_meV_per_atom": 2, "band_gap_eV": 2.62, "magnetic_order": "none"}, "notes_on_the_results": {"notes": ["Spin–orbit coupling doesn't change the gap in r²SCAN on this structure, and so is taken not to change HSE06's."]}, "run_times": {"this_property": ["HSE06 single point with band energies (22 atoms, 36 k-points, bands at 3 k-points): 10 s on 16 vCPUs (AMD EPYC).", "r²SCAN+SOC single point with band energies (22 atoms, 36 k-points, with a search for the band edges over many further k-points): 28 s on 16 vCPUs (Intel Xeon).", "Together these used 10 vCPU-minutes.", "Of these, the runs added for a study of the band edges with spin–orbit coupling (methods run: r²SCAN+SOC) used 7.5 vCPU-minutes.", "A calculation may also rest on runs that weren't added for it."]}}